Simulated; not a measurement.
{"subject": "Segregation of Ag to the Σ3 (110) twist boundary of Mo (bcc)", "series": ["Guests at the Σ3 (110) twist boundary of Mo (bcc), in which the guest changes", "Ag at the grain boundaries of Mo (bcc), in which the boundary changes", "Ag at the Σ3 (110) twist boundary of bcc metals, in which the host changes"], "method": "Plane-wave PAW r²SCAN, at a cutoff of 450 eV, with no spin–orbit coupling, zero-point energy or entropy. The periodic cell has 156 sites and one guest for every 0.84 nm² of the boundary, 9.5 Å from its images. Its size is fixed, and its second boundary, whose atoms are held, is 15.6 Å away. The learned potential PET-MAD proposed forms at the boundary from 27 starts. r²SCAN relaxed 7 of those forms, mostly the likeliest to be lowest. The perfect crystal, in a cell of 128 sites, was searched likewise. The starts had the guest both on sites and in holes, and an atom that it replaces goes to the perfect crystal. The boundary has more symmetry than the whole cell, so some of the forms that were relaxed may be near copies. Only the lowest of any that match is listed. A guest beside a vacancy wasn't tried, and a large one may lie lower there. Relaxations ran to 0.015 eV/Å, looser than the program's default, on 4 k-points with a Gaussian smearing of 0.25 eV. Each energy is a single point on 23 k-points, at a smearing of 0.15 eV, with a search for lower electronic states, extrapolated to no smearing. In those the program solves a few k-points and interpolates to the rest, which isn't its default, and the search's trials take a coarser mesh. The other cells' meshes are about as dense. The other methods are such single points on r²SCAN's lowest structures, scaled to their own volume of Mo: PBEsol (330 eV, lengths × 0.9932) and RPBE (330 eV, lengths × 1.008). Neighbours are an element's atoms up to 1.25 times as far as its nearest. A segregation energy is a form's energy less that of the guest's lowest form in the perfect crystal, so a negative one means that the boundary binds it. Whether the guest would dissolve or precipitate isn't tested.", "known_errors": "In our tests on 14 cases in metals, twice the area moved the lowest segregation energy by 0.04 eV on average (6% of the mean size, and at most 0.20 eV), and the change in the work of separation by 0.05 eV on average (5% of the mean size, and at most 0.39 eV). Harder searches on other potentials found a form over 0.05 eV lower, in the bulk or at the boundary, in none of 40 random cases, and on the faces in 1 of 40.", "lab_check": "This sort missed its lab check, of segregation energies in metals. Differences between guests' enthalpies in one metal were off by 0.43 eV, or 139% of their measured size. The median of three of our higher-energy boundaries stood for a polycrystal. Ours is the lowest site's energy at 0 K, while a measurement is made hot, and averages over many sites.", "clean_boundary": {"method": "r²SCAN", "crystal": "bcc", "sigma": 3, "disorientation_deg": 60.0, "energy_J_m2": 0.673, "excess_volume_A": 0.07, "work_of_separation_J_m2": 5.39, "roomiest_hole_radius_A": 1.93, "roomiest_hole_radius_in_the_bulk_A": 1.76, "repeat_in_coincidence_cells": 1, "found_by": "A search of 2,604 trials on interatomic potentials, ranked by the learned PET-MAD, varied the grains' slide, the boundary's number of atoms and its repeat, at the crystal's composition. r²SCAN relaxed the lowest candidates, and this is the lowest of those that ended soundly, or the simplest that ties with it."}, "in_the_perfect_crystal": [{"form": "in place of Mo", "r²SCAN": {"site_without_the_guest": {"neighbours": "14 Mo at a mean 2.91 Å", "Voronoi_volume_A3": 15.6}, "guest_to_neighbours_A": {"Mo": [2.79, 2.79, 2.79, 2.79, 2.79, 2.79, 2.79, 2.79, 3.11, 3.11, 3.12, 3.12, 3.12, 3.12]}, "guest_Voronoi_volume_A3": 16.3, "largest_move_of_the_host_A": 0.06, "guest_Bader_charge_e": -0.61}}], "at_the_boundary": [{"form": "in place of Mo, 1.2 Å from the plane", "r²SCAN": {"site_without_the_guest": {"neighbours": "13 Mo at a mean 2.89 Å", "Voronoi_volume_A3": 15.8}, "guest_to_neighbours_A": {"Mo": [2.71, 2.74, 2.76, 2.77, 2.78, 2.8, 2.85, 2.85, 3.06, 3.09, 3.11, 3.12, 3.13]}, "guest_Voronoi_volume_A3": 16.4, "largest_move_of_the_host_A": 0.1, "guest_Bader_charge_e": -0.63, "segregation_energy_eV": -0.33}}, {"form": "in place of Mo, 1.1 Å from the plane (the roomiest site)", "r²SCAN": {"site_without_the_guest": {"neighbours": "14 Mo at a mean 2.93 Å", "Voronoi_volume_A3": 16.1}, "guest_to_neighbours_A": {"Mo": [2.76, 2.78, 2.8, 2.8, 2.81, 2.81, 2.82, 2.83, 3.08, 3.11, 3.14, 3.15, 3.17, 3.23]}, "guest_Voronoi_volume_A3": 16.6, "largest_move_of_the_host_A": 0.09, "guest_Bader_charge_e": -0.63, "segregation_energy_eV": -0.18}}, {"form": "in place of Mo, 3.4 Å from the plane (the tightest site)", "r²SCAN": {"site_without_the_guest": {"neighbours": "14 Mo at a mean 2.90 Å", "Voronoi_volume_A3": 15.5}, "guest_to_neighbours_A": {"Mo": [2.77, 2.78, 2.78, 2.78, 2.79, 2.79, 2.79, 2.79, 3.06, 3.07, 3.1, 3.11, 3.13, 3.13]}, "guest_Voronoi_volume_A3": 16.1, "largest_move_of_the_host_A": 0.11, "guest_Bader_charge_e": -0.61, "segregation_energy_eV": 0.1}}], "lowest_form": {"segregation_energy_eV": {"r²SCAN": -0.33, "PBEsol": -0.3, "RPBE": -0.29}, "agreement": "The methods agree on the sign. In r²SCAN, PBEsol and RPBE the boundary binds the guest. They span 0.04 eV, or 12% of the largest."}, "cohesion": {"method": "The cell is parted at the weakest cut that was found for the clean boundary (others may be as weak) by 13 Å of vacuum, with a dipole correction, and relaxed. The change in the work of separation is the guest's energy on the faces less that in its lowest form at the boundary (Rice and Wang's measure), so a positive one strengthens it and a negative one embrittles it. This is ideal brittle parting, with no plasticity, and it matters only as far as the guest gathers there. r²SCAN relaxed 2 of the potential's forms on the faces.", "lab_check": "This sort passed its lab check, of the sign of a guest's effect on cohesion in metals. Most of those measurements are loose, and the size of the change is unchecked.", "with_the_guest_in_its_lowest_form_on_or_just_under_either_face": {"form": "added, 2.2 Å beyond the outermost plane of a face", "r²SCAN": {"guest_to_neighbours_A": {"Mo": [2.75, 2.75, 3.09, 3.11]}, "largest_move_of_the_host_A": 0.07, "guest_Bader_charge_e": -0.25, "change_in_work_function_eV": -0.33, "segregation_energy_eV": -1.9}, "change_in_work_of_separation_eV_per_guest": {"r²SCAN": -1.57, "PBEsol": -1.41, "RPBE": -1.8}, "at_this_coverage": {"r²SCAN": {"J_m2": -0.3, "percent_of_the_clean_work": -5.5}}, "agreement": "The methods agree on the sign. In r²SCAN, PBEsol and RPBE it lowers the work of separation of the boundary. They span 0.39 eV, or 22% of the largest."}, "with_the_guest_left_where_that_cut_finds_it": {"form": "in place of Mo, 0.4 Å beyond the outermost plane of a face", "r²SCAN": {"site_without_the_guest": {"neighbours": "10 Mo at a mean 2.87 Å"}, "guest_off_that_site_A": 0.36, "guest_to_neighbours_A": {"Mo": [2.85, 2.85, 2.87, 2.87, 2.95, 2.95, 3.16, 3.16, 3.3, 3.31]}, "largest_move_of_the_host_A": 0.12, "guest_Bader_charge_e": -0.5, "change_in_work_function_eV": 0.03, "segregation_energy_eV": -1.64}, "change_in_work_of_separation_eV_per_guest": {"r²SCAN": -1.31, "PBEsol": -1.27, "RPBE": -1.39}, "at_this_coverage": {"r²SCAN": {"J_m2": -0.25, "percent_of_the_clean_work": -4.6}}, "agreement": "The methods agree on the sign. In r²SCAN, PBEsol and RPBE it lowers the work of this parting, which isn't the easiest. They span 0.12 eV, or 9% of the largest."}}, "structure": {"about": "The lowest form at the boundary, relaxed in r²SCAN, in Å, from the guest outwards. The boundary is normal to z.", "cell": [[7.718, 5.457, 0.0], [-7.718, 5.457, 0.0], [-1.294, -1.03, 29.101]], "atoms": "Ag 0.00 0.00 0.00; Mo -1.33 0.14 -2.35; Mo 2.59 -0.90 0.00; Mo -1.35 -0.88 2.24; Mo -0.03 -2.77 0.01; Mo 1.29 0.98 2.27; Mo -0.03 2.80 0.01; Mo -2.65 1.02 -0.10; Mo 1.26 1.07 -2.32; Mo 1.24 -1.75 2.19; Mo 1.24 -1.69 -2.26; Mo 2.51 1.84 0.00; Mo -2.59 -1.75 -0.05; Mo -1.31 1.84 2.17; Mo -1.33 -2.60 -2.36; Mo -1.33 2.87 -2.36; Mo 2.52 -3.60 0.01; Mo -1.32 -3.60 2.21; Mo 3.83 0.04 2.21; Mo -0.04 0.05 4.43; Mo -3.89 0.04 2.21; Mo 1.25 3.68 2.21; Mo 3.84 -0.73 -2.36; Mo 1.26 3.78 -2.31; Mo -3.87 -0.74 -2.38; Mo -0.04 -0.76 -4.55; Mo 3.83 2.00 -2.36; Mo -0.03 1.97 -4.55; Mo -3.89 2.00 -2.35; Mo 1.26 -4.42 -2.30; Mo -0.03 -2.69 4.42; Mo 3.83 -2.69 2.21; Mo 1.26 -4.51 2.22; Mo 2.55 -0.87 4.43; Mo 5.11 0.98 -0.06; Mo 2.53 0.15 -4.55; Mo -3.89 -2.69 2.19; Mo -2.61 0.96 4.43; Mo -0.04 2.78 4.43; Mo -5.18 -0.87 -0.01; Mo -2.61 1.07 -4.57; Mo 5.13 -1.76 -0.05; Mo -0.03 -5.44 0.00; Mo -2.61 -1.78 4.43; Mo 2.55 1.87 4.43; Mo -2.60 -1.66 -4.57; Mo -0.03 -3.48 -4.56; Mo 2.53 -2.57 -4.55; Mo 2.54 2.88 -4.56; Mo 2.54 -3.58 4.42; Mo -0.03 4.70 -4.56; Mo 6.39 0.14 -2.35; Mo 6.39 -0.86 2.21; Mo 5.11 0.96 4.42; Mo -1.32 -0.86 6.65; Mo 1.25 0.97 6.65; Mo -5.17 -0.86 4.42; Mo -5.18 0.15 -4.56; Mo -1.32 0.14 -6.78; Mo 5.11 1.06 -4.57; Mo 1.25 1.06 -6.78; Mo 5.12 -1.78 4.41; Mo -0.03 -5.41 4.43; Mo 1.26 -1.76 6.65; Mo -1.32 1.87 6.66; Mo 5.11 -1.66 -4.57; Mo 1.25 -1.67 -6.77; Mo -1.32 -2.58 -6.79; Mo -1.32 2.87 -6.79; Mo -1.32 -3.59 6.66; Mo 3.83 0.05 6.66; Mo -3.89 0.05 6.66; Mo 1.26 3.69 6.65; Mo 3.82 -0.76 -6.78; Mo -3.89 -0.76 -6.78; Mo 1.25 3.78 -6.78; Mo 3.83 1.97 -6.78; Mo -3.89 1.97 -6.79; Mo 1.26 -4.49 6.65; Mo 3.83 -2.68 6.66; Mo -3.89 -2.67 6.67; Mo 1.25 -4.40 -6.78; Mo -0.03 0.06 8.87; Mo -0.03 -0.77 -9.01; Mo -0.03 1.96 -9.01; Mo -0.03 -2.67 8.87; Mo 6.40 -0.86 6.65; Mo 2.54 -0.85 8.88; Mo -0.03 2.79 8.87; Mo -2.61 0.97 8.88; Mo 6.40 0.14 -6.78; Mo 2.54 0.14 -9.01; Mo -2.61 -1.76 8.88; Mo 2.54 1.87 8.88; Mo -2.60 1.05 -9.01; Mo -2.60 -1.68 -9.01; Mo -0.03 -3.50 -9.01; Mo 2.54 -2.59 -9.01; Mo 2.54 2.87 -9.01; Mo 2.54 -3.58 8.88; Mo -0.03 4.69 -9.01; Mo 5.11 0.97 8.88; Mo -5.18 -0.85 8.88; Mo -0.03 -5.40 8.86; Mo 5.11 -1.76 8.88; Mo -5.18 0.14 -9.01; Mo 5.11 1.05 -9.01; Mo 5.12 -1.68 -9.01; Mo 1.25 0.99 11.07; Mo -1.31 -0.85 11.07; Mo 1.25 -1.74 11.07; Mo -1.31 1.88 11.07; Mo -1.31 0.13 -11.24; Mo 1.26 1.05 -11.25; Mo 1.26 -1.68 -11.25; Mo -1.31 -2.59 -11.24; Mo -1.31 2.86 -11.24; Mo -1.31 -3.58 11.07; Mo 1.25 3.72 11.07; Mo 3.83 0.05 11.14; Mo -3.89 0.05 11.14; Mo 3.83 -0.77 -11.24; Mo -3.89 -0.77 -11.24; Mo 1.26 3.77 -11.25; Mo 1.25 -4.47 11.07; Mo 3.83 1.96 -11.24; Mo -3.89 1.96 -11.24; Mo 3.83 -2.68 11.14; Mo -3.89 -2.68 11.14; Mo 1.26 -4.41 -11.25; Mo 6.41 -0.85 11.07; Mo 6.41 0.13 -11.24; Mo -0.03 0.02 13.37; Mo -0.02 -0.77 -13.47; Mo -0.02 1.95 -13.47; Mo -0.03 -2.71 13.37; Mo -0.03 2.75 13.37; Mo 2.55 0.93 13.43; Mo 2.55 0.13 -13.47; Mo -2.62 -0.92 13.44; Mo -2.60 1.04 -13.46; Mo 2.55 -1.80 13.43; Mo -2.60 -1.69 -13.46; Mo -2.62 1.81 13.44; Mo -0.02 -3.50 -13.47; Mo 2.54 -2.60 -13.47; Mo 2.55 2.86 -13.47; Mo -2.62 -3.65 13.44; Mo -0.02 4.68 -13.47; Mo 5.10 -0.92 13.44; Mo -5.17 0.93 13.43; Mo -5.17 0.13 -13.47; Mo -0.03 -5.44 13.37; Mo 5.12 1.04 -13.46; Mo 5.12 -1.69 -13.46; Mo -5.17 -1.80 13.43"}, "run_times": ["relaxations with the learned potential PET-MAD, which propose the guest's sites, 3 runs (128 to 156 atoms): 97 to 148 s each on 16 vCPUs (AMD EPYC).", "r²SCAN relaxation, 13 runs (128 to 156 atoms): 177 to 820 s each on 8 vCPUs (AMD EPYC, Intel Xeon).", "r²SCAN single point, with a search for lower electronic states, in the DFT code, 9 runs (128 to 156 atoms): 340 to 2,024 s each on 16 vCPUs (AMD EPYC, Intel Xeon).", "r²SCAN single point, with a search for lower electronic states, in the DFT code, 2 runs (128 to 156 atoms): 37 to 82 s each on one H200.", "PBEsol stresses of the perfect crystal, for its lattice, in the DFT code (1 atoms): 5 s on 16 vCPUs (AMD EPYC).", "PBEsol single point, with a search for lower electronic states, in the DFT code, 3 runs (128 to 156 atoms): 274 to 1,455 s each on 16 vCPUs (AMD EPYC, Intel Xeon, Intel Xeon 6975P-C).", "PBEsol single point, with a search for lower electronic states, in the DFT code (128 atoms): 21 s on one H200.", "RPBE stresses of the perfect crystal, for its lattice, in the DFT code (1 atoms): 4 s on 16 vCPUs (AMD EPYC).", "RPBE single point, with a search for lower electronic states, in the DFT code, 3 runs (128 to 156 atoms): 205 to 1,037 s each on 16 vCPUs (AMD EPYC, AMD EPYC 9755).", "RPBE single point, with a search for lower electronic states, in the DFT code, 4 runs (128 to 157 atoms): 17 to 42 s each on one H100.", "PBEsol single point, with a search for lower electronic states, in the DFT code, 3 runs (156 to 157 atoms): 25 to 41 s each on one H100.", "r²SCAN relaxation (156 atoms): 14 s on one H200.", "r²SCAN relaxation, 3 runs (156 to 157 atoms): 20 to 34 s each on one H100.", "r²SCAN single point, with a search for lower electronic states, in the DFT code, 2 runs (156 to 157 atoms): 90 to 92 s each on one H100."]}